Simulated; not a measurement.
{"film": "amorphous InGaZnO₄ of low density (5.53 g/cm³)", "defect": "one H in an oxygen vacancy", "series": "Single H atoms in oxygen vacancies in amorphous InGaZnO₄ of low density (5.53 g/cm³), from site to site", "method": "Plane-wave PAW DFT in our DFT code, at the one k-point (¼, ¼, ¼) and at the film's own fixed lattice. r²SCAN found the structures, with the middle of a smooth cutoff at 330 eV in the searches and then at 540 eV. HSE06, DD-PBE0 and HISS are single points at those structures, at 510 eV. DD-PBE0 has 1/ε∞ = 0.292 of exact exchange, by the film's calculated ε∞, and HISS is a double range-separated hybrid. An even number of electrons was relaxed without spin, and then tested for a lower magnetic state in r²SCAN, but in the hybrids only at saddles with a narrow gap. \"HSE06, relaxed\" is no single point, but has each structure converged again in HSE06. At each charge DFT relaxed starting structures about the site, and for a full shell that stayed there a learned potential proposed more. The lowest form at the site was taken, which needn't be the lowest in the cell. Where hops were searched, it then settled, step by step, into any lower minimum that it reaches with its electrons kept, either over less than 0.2 eV or, if that minimum is no hop away, by a way no higher than its lowest hop. Values are for the settled form unless they say otherwise. Only forms with the H on metal were searched, and a hydroxyl beside trapped electrons may lie lower. Further electrons count as the defect's if a metal within 4.2 Å of the H has a good share of them, so their trap may be a new bond beside it. Some starts at −1 moved metals or an O by 1 to 3 Å to make room for one, and how fast such a form arises is unknown. The learned potential followed up only the first round of those starts, and only where that gave a new or lower form. A hop moves an O or H by over 1.5 Å to another site, or changes what an H is bonded to. It keeps any trapped electrons at every minimum and saddle on its way, and in r²SCAN has a barrier back of at least 0.15 eV. Its barrier is r²SCAN's highest saddle over the start, with no zero-point energy or correction for images. Where it has several, those within 0.1 eV of that one were tested too, and some lower ones, as where its prefactor is large. Its rate adds the waiting time over any of them that lengthens the wait by a quarter or more in some method. An untested one may still be the slowest. A rate is along that one way, and counts no time in any minimum but the start. A hop's end may fall further. A single hop may be undone, so these aren't the activation energies of diffusion. Climbing-image nudged elastic bands (NEBs) ran towards the likeliest neighbouring minima. A saddle was sought at each hump, and any that converged was relaxed down both sides, until saddles, or NEBs with no hump, joined the two ends, or a few rounds had run. The lowest hops found are given, with each sort of end in turn. Rates are from harmonic transition-state theory with quantum modes and no thermal expansion, times Skodje and Truhlar's tunnelling factor for a parabolic barrier. A prefactor is one saddle's rate divided by exp(−barrier/kT), so it includes the zero-point energy, which the barrier leaves out. Every method's rate has r²SCAN's prefactor, in which any other mode within 15 cm⁻¹ of zero counts as 15. The modes are the whole cell's, at the lower cutoff. Structures and charges are r²SCAN's. In, Ga and Zn count as bonded to O within 2.65, 2.35 and 2.5 Å, and to H within 2.45, 2.2 and 2.25. A bond to O is broken or made if it passes that by 0.15 Å on both sides. Coordinates are in Å from the O, the vacant site, the H or the middle of two H.", "film's_making": "The film is modelled by 8 cubic, periodic and stoichiometric cells of 168 atoms, with no surface and no hydrogen of their own. A learned potential cooled each from a melt, at 10 K/ps from 1,900 to 700 K, in a swollen box that it then released, which left it less dense, with wider voids. r²SCAN relaxed the cells to zero pressure, though a cube keeps a shear stress of about 1 GPa, and aged them: it put a vacancy (neutral, and +2) or a proton at each O, or a hydride beside each metal atom, relaxed, undid that and relaxed again, and kept any form that was over 0.04 eV lower with no O–O or metal–metal bond. A wider search can still find lower ones. A sputtered or ALD film isn't made so, and its structure may differ.", "known_errors": "At 34 sites r²SCAN's search was repeated with twice the effort and another seed. Of their 50 lowest barriers, 37 stayed within 0.05 eV. The rest moved by a median of 24%, and three several-fold, mostly as the defect began in another form. At the full cutoff and with opposite finite differences, 12 hops' r²SCAN prefactors moved by 0.08 of a decade (root mean square; 20%), but the harmonic approximation itself wasn't tested. Converged again in cells eight times as large, in r²SCAN at the lower cutoff, 61 barriers moved by 0.10 eV (root mean square; 12% of their mean), and most where the defect rearranges the film widely. Nine more had saddles whose filled level lay over r²SCAN's conduction edge or within 0.3 eV of it, and at least four of those ionised. Even with their electrons kept at the defect, the nine fell by 25% on average (17% in HSE06 at those structures), and two by over 75%. At the same structures, 31 r²SCAN barriers differed in VASP by 0.05 eV (root mean square; 6%). Against the RPA at the same structures, 36 barriers of defects with H were on average 12% lower in r²SCAN, and 7 to 8% in HSE06 and DD-PBE0, while HISS's scattered by 12%. For 24 of bare vacancies, the root mean square difference was 5% in HSE06 and DD-PBE0, 10% in r²SCAN and 14% in HISS.", "lab_check": "We found no measured barrier or rate that is known to be this defect's, so these values are unchecked. Models of films' anneals and transistors' drift that were built on like calculations have missed their tests against measurements.", "cell": {"atoms": "In24 Ga24 Zn24 O96", "side_Å": 13.19, "film's_density_g/cm³": 5.53}, "site": "cell 8, site 127 (In4), an O that was chosen at random, apart from its cell's others", "charges": [{"charge": "+1", "start": {"vacant_O_site_in_the_perfect_film": {"its_metals_(and_how_many_O_each_has)": "In at 2.13 Å (5 O), In at 2.16 Å (5 O), In at 2.22 Å (5 O), In at 2.34 Å (6 O)", "Bader_charge_e": -1.29, "electron's_potential_energy_over_the_mean_at_O_eV": -0.01}, "hydrogen_is": "H on metal", "hydrogen": [{"nearest_O_Å": 2.66, "its_metals": "In at 1.94 Å (4 O), In at 1.97 Å (4 O)", "Bader_charge_e": -0.47}]}, "search": "36 relaxations at neighbouring places, 17 NEBs and 22 saddles", "hops": [{"hop": "from H on metal to a hydroxyl", "saddles_on_the_way": 1, "H_moves_Å": [2.58], "film's_change": {"furthest_move": "Zn by 0.63 Å", "move_over_0.5_Å": "1 Zn and 1 O", "bonds_broken": "1 Zn–O", "bonds_made": "1 Zn–O"}, "saddle": {"its_unstable_mode_moves_most": "H", "hydrogen": [{"nearest_O_Å": 1.511, "its_metals": "In at 2.08 Å (4 O), In at 2.12 Å (4 O)", "Bader_charge_e": -0.09}], "atoms_within_3.5_Å_of_the_moving_H_xyz": "H 0.00 0.00 0.00; O -1.49 0.23 0.09; In 1.52 -0.96 -1.05; In 1.53 0.90 1.16; In -1.63 -0.51 2.04; O 0.08 1.18 -2.42; In -1.84 0.65 -1.89; O 0.10 0.65 2.74; O 1.87 2.39 -0.44; O -0.55 -2.32 1.96; O 3.08 -0.54 0.65; O 0.47 -2.09 -2.40; Ga 0.66 2.86 -1.79", "imaginary_wavenumber_cm⁻¹": 1103}, "end": {"hydrogen_is": "a hydroxyl", "hydrogen": [{"nearest_O_Å": 0.991, "next_O_Å": 1.77, "between_those_O_Å": 2.73, "nearest_O's_metals": "In at 2.12 Å (4 O), In at 2.13 Å (5 O)", "Bader_charge_e": 0.61}], "trapped_electrons": {"of_the_highest_filled_level": "In with 4 O has 18% (and gains 0.54 e), In with 4 O has 17% (and gains 0.50 e)", "closest_of_those_metals": "In–In at 2.75 Å, against 3.06 in the perfect film"}}, "end_over_the_start_eV": {"r²SCAN": -0.57, "HSE06": -0.66, "DD-PBE0": -0.63, "HISS": -0.55, "HSE06, relaxed": -0.65}, "barrier_eV": {"r²SCAN": 0.87, "HSE06": 0.92, "DD-PBE0": 0.97, "HISS": 1.09, "HSE06, relaxed": 0.92}, "barrier's_range_across_methods": {"eV": 0.22, "percent_of_their_mean": 23}, "zero-point_change_eV": -0.06, "rates": {"100 °C": {"prefactor_THz": 75.0, "log10_of_the_rate_per_second": {"r²SCAN": 2.1, "HSE06": 1.5, "DD-PBE0": 0.8, "HISS": -0.9, "HSE06, relaxed": 1.4}, "range_in_decades": 2.9, "H's_rate_over_D's": 2.8}, "250 °C": {"prefactor_THz": 34.0, "log10_of_the_rate_per_second": {"r²SCAN": 5.1, "HSE06": 4.7, "DD-PBE0": 4.2, "HISS": 3.0, "HSE06, relaxed": 4.7}, "range_in_decades": 2.1, "H's_rate_over_D's": 1.9}, "400 °C": {"prefactor_THz": 25.0, "log10_of_the_rate_per_second": {"r²SCAN": 6.9, "HSE06": 6.5, "DD-PBE0": 6.2, "HISS": 5.2, "HSE06, relaxed": 6.5}, "range_in_decades": 1.6, "H's_rate_over_D's": 1.7}}}, {"hop": "from H on metal to a hydroxyl", "saddles_on_the_way": 1, "H_moves_Å": [2.2], "film's_change": {"furthest_move": "Zn by 1.43 Å", "move_over_0.5_Å": "1 Zn and 1 Ga", "bonds_broken": "1 Ga–O and 2 Zn–O", "bonds_made": "1 Ga–O and 1 Zn–O"}, "saddle": {"its_unstable_mode_moves_most": "H", "hydrogen": [{"nearest_O_Å": 1.406, "next_O_Å": 2.45, "between_those_O_Å": 2.84, "nearest_O's_metals": "Ga at 2.00 Å (4 O), Zn at 2.05 Å (5 O), In at 2.12 Å (4 O)", "its_metals": "In at 2.02 Å (4 O), In at 2.38 Å (4 O)", "Bader_charge_e": -0.04}], "atoms_within_3.5_Å_of_the_moving_H_xyz": "H 0.00 0.00 0.00; O -0.51 0.69 -1.11; In 1.17 -1.64 -0.01; In 0.98 0.38 2.13; O 1.34 1.95 0.64; In -2.46 0.04 -0.62; Ga 0.12 2.53 -0.65; O -0.01 -2.66 -1.35; O 2.82 -0.77 -1.01; Zn 0.10 0.67 -3.07; O 2.53 -1.05 1.69; O -3.18 -1.05 0.99", "imaginary_wavenumber_cm⁻¹": 1304}, "end": {"hydrogen_is": "a hydroxyl", "hydrogen": [{"nearest_O_Å": 0.977, "next_O_Å": 1.92, "between_those_O_Å": 2.87, "nearest_O's_metals": "Zn at 1.99 Å (5 O), In at 2.11 Å (4 O)", "Bader_charge_e": 0.59}], "trapped_electrons": {"of_the_highest_filled_level": "In with 4 O has 19% (and gains 0.65 e), In with 4 O has 12% (and gains 0.41 e)", "closest_of_those_metals": "In–In at 2.79 Å, against 3.06 in the perfect film"}}, "end_over_the_start_eV": {"r²SCAN": 0.17, "HSE06": 0.12, "DD-PBE0": 0.18, "HISS": 0.35, "HSE06, relaxed": 0.12}, "barrier_eV": {"r²SCAN": 1.13, "HSE06": 1.19, "DD-PBE0": 1.26, "HISS": 1.46, "HSE06, relaxed": 1.19}, "barrier's_range_across_methods": {"eV": 0.33, "percent_of_their_mean": 26}, "zero-point_change_eV": -0.08, "rates": {"100 °C": {"prefactor_THz": 430.0, "log10_of_the_rate_per_second": {"r²SCAN": -0.6, "HSE06": -1.4, "DD-PBE0": -2.4, "HISS": -5.1, "HSE06, relaxed": -1.4}, "range_in_decades": 4.4, "H's_rate_over_D's": 3.9}, "250 °C": {"prefactor_THz": 130.0, "log10_of_the_rate_per_second": {"r²SCAN": 3.2, "HSE06": 2.7, "DD-PBE0": 2.0, "HISS": 0.1, "HSE06, relaxed": 2.7}, "range_in_decades": 3.2, "H's_rate_over_D's": 2.1}, "400 °C": {"prefactor_THz": 86.0, "log10_of_the_rate_per_second": {"r²SCAN": 5.5, "HSE06": 5.1, "DD-PBE0": 4.5, "HISS": 3.0, "HSE06, relaxed": 5.0}, "range_in_decades": 2.4, "H's_rate_over_D's": 1.8}}}, {"hop": "H moves among the metals", "saddles_on_the_way": 1, "H_moves_Å": [4.1], "film's_change": {"furthest_move": "O by 0.66 Å", "move_over_0.5_Å": "1 O"}, "saddle": {"its_unstable_mode_moves_most": "H", "hydrogen": [{"nearest_O_Å": 1.788, "its_metals": "In at 1.73 Å (4 O), Zn at 1.83 Å (4 O)", "Bader_charge_e": -0.22}], "atoms_within_3.5_Å_of_the_moving_H_xyz": "H 0.00 0.00 0.00; In -0.37 1.27 -1.11; O 0.34 -1.59 0.74; Zn -0.98 -0.23 1.52; O 1.03 -0.45 -1.98; O -2.09 0.97 0.31; O 0.72 2.52 0.22; In 2.30 -1.39 -0.16; O 2.90 0.51 0.73; O -0.12 1.00 2.95; In -0.65 -3.08 -0.42; O -2.53 -2.04 -0.38; Ga 0.16 2.61 1.98; Ga 2.52 2.10 -0.03", "imaginary_wavenumber_cm⁻¹": 349}, "end": {"hydrogen_is": "H on metal", "hydrogen": [{"nearest_O_Å": 2.256, "its_metals": "Zn at 1.76 Å (4 O), Ga at 1.76 Å (4 O), In at 2.30 Å (4 O)", "Bader_charge_e": -0.47}]}, "end_over_the_start_eV": {"r²SCAN": 2.44, "HSE06": 2.53, "DD-PBE0": 2.61, "HISS": 2.83, "HSE06, relaxed": 2.53}, "barrier_eV": {"r²SCAN": 2.95, "HSE06": 3.08, "DD-PBE0": 3.18, "HISS": 3.44}, "barrier's_range_across_methods": {"eV": 0.5, "percent_of_their_mean": 16}, "zero-point_change_eV": -0.04, "rates": {"100 °C": {"prefactor_THz": 260.0, "log10_of_the_rate_per_second": {"r²SCAN": -25.4, "HSE06": -27.1, "DD-PBE0": -28.5, "HISS": -32.1}, "range_in_decades": 6.7, "H's_rate_over_D's": 1.1}, "250 °C": {"prefactor_THz": 250.0, "log10_of_the_rate_per_second": {"r²SCAN": -14.0, "HSE06": -15.2, "DD-PBE0": -16.2, "HISS": -18.8}, "range_in_decades": 4.8, "H's_rate_over_D's": 1.2}, "400 °C": {"prefactor_THz": 260.0, "log10_of_the_rate_per_second": {"r²SCAN": -7.6, "HSE06": -8.6, "DD-PBE0": -9.4, "HISS": -11.4}, "range_in_decades": 3.7, "H's_rate_over_D's": 1.2}}, "notes": ["At the saddle, relaxing in HSE06 led to another structure, with a move of 0.7 Å, so that has no value."]}]}], "note_on_the_runs": "A run of rough relaxations has up to four, with the time of all and the steps of the longest.", "run_times": ["rough r²SCAN relaxations of a search, in our DFT code, 9 runs (168 atoms): 341 to 675 s each on 8 vCPUs (AMD EPYC).", "rough r²SCAN bands, with their saddles and descents, in our DFT code, 17 runs (168 atoms): 482 to 1,979 s each on 8 vCPUs (AMD EPYC).", "r²SCAN saddle search and single point, in our DFT code, 3 runs (168 atoms): 348 to 375 s each on 8 vCPUs (AMD EPYC).", "single points in HSE06, DD-PBE0, HISS, with the search for lower states, in our DFT code, 6 runs (168 atoms): 39 to 53 s each on one H200.", "HSE06 saddle search and single point, in our DFT code, 3 runs (168 atoms): 38 to 54 s each on one H200.", "r²SCAN relaxation and single point, in our DFT code, 3 runs (168 atoms): 291 to 300 s each on 8 vCPUs (AMD EPYC).", "HSE06 relaxation and single point, in our DFT code, 3 runs (168 atoms): 32 to 48 s each on one H200.", "the whole cell's rough r²SCAN force constants, by finite differences, in our DFT code, 4 runs (168 atoms): 175 to 195 s each on one H200."]}